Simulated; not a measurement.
{"formula": "Fr2ScF5", "space_group": "P4/mmm", "property": "relaxed structure and formation energy", "method": {"name": "r²SCAN", "program": "dft", "known_error": "On oxides and halides in our tests, it missed measured formation enthalpies by 0.07 eV per atom and volumes by 1% on average."}, "notes": ["A learned potential took the relaxation's first steps, and DFT finished it. No distortion of lower symmetry was looked for, except any that an order of spins or orbitals brings, so the crystal may be unstable against one.", "The values with spin–orbit coupling rest on a further run, with no atom moved. All the others leave it out.", "The hull is built from a list of measured and predicted phases of these elements, in the same method. Most of those were relaxed by a learned potential and then loosely by DFT, which in a few left the potential's cell as it was.", "A label such as F1 counts that element's sites, in the structure's order.", "Our list of phases has no other structure of this formula, so none was compared.", "Nearly all the compounds of Fr from which the hull is built are copies of like elements' compounds, so a missing competing phase is likelier than usual.", "Francium has no stable isotope, so this crystal is radioactive.", "The gap of a halide in r²SCAN is typically 25 to 35% too narrow, by our tests."], "structure": {"cell": {"a": 6.839, "c": 4.153}, "sites": [["Fr", "2e", 0, 0.5, 0.5], ["Sc", "1a", 0, 0, 0], ["F", "1b", 0, 0, 0.5], ["F", "4j", 0.2065, 0.2065, 0]], "relaxed_in": "r²SCAN", "before_relaxation": {"source": "a guess, made by putting other elements into another crystal's structure, with its cell estimated from like compounds, by learned potentials and a fit to DFT's volumes", "space_group": "P4/mmm", "cell": {"a": 6.827, "c": 4.179}, "sites": [["Fr", "2e", 0, 0.5, 0.5], ["Sc", "1a", 0, 0, 0], ["F", "1b", 0, 0, 0.5], ["F", "4j", 0.2103, 0.2103, 0]]}}, "values": {"formation_energy_eV_per_atom": -3.639, "energy_above_hull_meV_per_atom": 0, "band_gap_eV": 6.72, "gap_is_direct": false, "least_direct_gap_eV": 6.9, "density_g_per_cm3": 5.01, "volume_Å3_per_atom": 24.28, "magnetic_order": "none", "formation_energy_with_spin_orbit_eV_per_atom": -3.639, "band_gap_with_spin_orbit_eV": 6.63, "least_direct_gap_with_spin_orbit_eV": 6.66, "dimensions_of_bonding": 3, "is_polar": false, "nearest_neighbours_Å": {"Sc–F": 2.0, "Fr–F": 3.21}, "neighbours": {"Fr": "10 F (8 at 3.21 and 2 at 3.42 Å)", "Sc": "6 F (4 at 2.00 and 2 at 2.08 Å) [ScF₆ octahedron]", "F1": "2 Sc at 2.08 Å (180° apart) and 4 Fr at 3.42 Å", "F2": "1 Sc at 2.00 Å and 4 Fr at 3.21 Å"}, "lowest_mixture_of_other_formulas": [{"formula": "Fr3ScF6", "space_group": "P2_1/c", "share_of_atoms": 0.625, "formation_energy_eV_per_atom": -3.491, "structure_is_by_analogy": true}, {"formula": "FrScF4", "space_group": "Cmcm", "share_of_atoms": 0.375, "formation_energy_eV_per_atom": -3.855, "structure_is_by_analogy": true}], "energy_above_that_mixture_meV_per_atom": -12}, "notes_on_the_results": {"notes": ["Through its 6 F, Sc shares corners with 2 Sc (Sc–F–Sc 180°). That count leaves out Fr.", "The formation energy is relative to bcc Fr (a calculated form, as the solid has never been made), hcp Sc (ferromagnetic in r²SCAN, unlike the real metal; the moments lower that metal by about 40 meV per Sc atom) and F₂ molecules.", "The relaxed crystal is itself among the listed phases, one built by analogy with a form of Cs₂ScF₅.", "No moments survive from a start with parallel spins.", "The band gap is indirect, from M to Γ. The least direct gap lies at Γ."]}, "run_times": {"relaxation_and_ground_state": ["The learned potential PET-MAD, first guess at the structure, which DFT may not use (8 atoms): 12 s on 4 vCPUs (Intel Xeon).", "r²SCAN single point, 3 runs (8 atoms): from 4 s (45 k-points) to 11 s (48 k-points, spin-polarised) on 4 vCPUs (AMD EPYC), summing to 24 s.", "r²SCAN relaxation (8 atoms, 48 k-points, 6 steps): 17 s on 4 vCPUs (AMD EPYC).", "r²SCAN single point with band energies, 3 runs (8 atoms, 48 k-points): from 5 s (bands at 15 k-points) to 8 s (bands at 54 k-points) on 4 vCPUs (AMD EPYC), summing to 18 s.", "r²SCAN+SOC single point with band energies (8 atoms, 45 k-points, bands at 11 k-points): 31 s on 4 vCPUs (AMD EPYC).", "Together these used 6.8 vCPU-minutes."]}}